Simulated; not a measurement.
{"material": "Pm-3m LaSn₃(110) on F-43m AlAs(110)", "family": "metals on semiconductors and insulators", "design": {"substrate": "AlAs", "film": "LaSn3", "fit": 1}, "method": "One abrupt interface between two stoichiometric slabs in vacuum, at 0 K, with the film strained to the substrate. Indices are on the axes of each space group's standard setting. Each crystal was relaxed beforehand in r²SCAN+rVV10 in VASP. The learned potential PET-MAD ranked its faces and endings, and with D3 chose the arrangement, and but for magnetic metals and some other magnets set the film's thinning and inner displacements and each slab's far face, which DFT holds as they are. r²SCAN+rVV10 in our DFT code (PAW, 480 eV, dipole correction) relaxed up to 6 Å on each side of the interface, and the same atoms of each slab alone, for up to three pairs of endings. The values are those of the pair with the highest work of separation less the cost of its two cuts, which is the potential's less what the bare slabs gain in DFT. Band edges are those of the unstrained bulk crystals in HSE06, plus any spin–orbit shift from r²SCAN in VASP, lined up by the atoms' potentials in each slab's middle, and followed to the interface along any field there.", "check_against_measurements": {"summary": "The barriers were compared with published measurements on 249 pairs, whatever face was measured and with a pair's two barriers related by its measured gap, and were 0.45 eV off for electrons and 0.53 for holes (root mean square), with the largest misses on wide gaps. Their differences between two substrates under one metal beat predicting none, though for electrons only narrowly without the gaps of over 5 eV, but those between two metals on one substrate didn't: they were 0.44 eV off against 0.38, though 70% of those measured at 0.2 eV or more had the right sign. The works were compared with those of 62 pairs, mostly from liquid drops on ceramics or glass and then raised by 28% (the median by which the solid metals' calculated surface energies exceed their liquids' measured surface tensions), and were 0.76 J/m² too high on average, most of all on nitrides, SiC and diamond, and their differences were worse than predicting none (1.04 against 0.54 J/m²). The dipole is unchecked. Where two metals' barriers were calculated to differ by 0.65 eV or more, the measured difference was typically a third of that, so a ranking of metals is the calculation's, and may not hold in real contacts. The 25 electron barriers that were calculated at 0.6 eV or less, with 1.5 eV or more for holes, were 0.5 eV too low on average. About a fifth of the library was added after this comparison: most of its magnets, ordered alloys and semimetals, every crystal of over 24 atoms, and those with Pr, Nd or a noble gas. Eleven electron barriers with those metals, seven of them Cr's, were then 0.77 eV off, or 0.43 without Cr on BN, which was 2.2 eV too low. Three more were stopped unfinished.", "properties": {"electron barrier": {"bar": "missed, with an error in a change of substrate of 0.63 eV, against a bar of 0.40 and 1.31 for predicting no change", "least_change_taken_as_resolved": "0.65 eV"}, "hole barrier": {"bar": "missed, with an error in a change of substrate of 0.80 eV, against a bar of 0.40 and 1.71 for predicting no change", "least_change_taken_as_resolved": "0.8 eV"}}, "failed": {"a barrier's change between two metals on one substrate": "an error of 0.44 eV, against a bar of 0.40 and 0.38 for predicting no change", "work of separation": "an error in a change of 1.04 J/m², against a bar of 0.45 and 0.54 for predicting no change"}}, "known_limit": "Against measurements of liquid metals on crystals with a gap, this method's works of separation did worse than predicting no change. They are those of ideal, clean faces, and can be many times the measured ones, above all on diamond, SiC and nitrides. Our DFT code often warns that a k-mesh, which is shifted off Γ, lacks the crystal's symmetry. For 107 bulk crystals with that warning, the HSE06 gaps were within 0.1 eV of VASP's. Its effect on the slabs is untested.", "warnings": ["Nothing tests how far the two crystals would react in time, or whether this interface could be grown. Other faces, endings or oxygen contents can give very different values."], "caution": "Some of these results are doubtful; see the notes after them.", "substrate": {"formula": "AlAs", "space_group": "F-43m", "lattice_lengths_A": [5.667, 5.667, 5.667], "face": "(110)", "cells_in_the_ending": 1, "outer_planes_before_relaxing": "AlAs, AlAs at 2.0 Å", "on_the_relaxed_bare_face": "each element's outermost atom lies at a depth of 0.0 Å for As and 0.7 Å for Al", "hse06_gap_eV": 1.98, "r2scan_rvv10_gap_without_spin_orbit_coupling_eV": 1.76, "spin_orbit_coupling_included": true, "bare_ionisation_energy_eV": 5.74, "bare_electron_affinity_eV": 3.76}, "film": {"formula": "LaSn3", "space_group": "Pm-3m", "lattice_lengths_A": [4.781, 4.781, 4.781], "face": "(110)", "cells_in_the_ending": 1, "outer_planes_before_relaxing": "Sn, LaSn at 1.7 Å (the cut goes through a plane of Sn₂, and leaves it partly filled, with Sn)", "on_the_relaxed_bare_face": "each element's outermost atom lies at a depth of 0.0 Å for Sn and 1.4 Å for La", "note": "The lattice lengths are the unstrained crystal's, and the bare levels the strained film's.", "bare_work_function_eV": 4.1}, "fit": "2 cells of LaSn₃(110) on 3 of AlAs(110), with [1-10] along [1-1-2], in 68.1 Å² and 86 atoms; the film is strained by +2.6% and +2.6% in the plane and −1.6% along its normal", "values": {"electron_barrier_eV": 0.92, "hole_barrier_eV": 1.06, "work_of_separation_J_per_m2": 0.99, "shortest_distance_across_A": 2.72, "interface_dipole_eV": -0.58}, "standard_errors": {"work_of_separation_J_per_m2": 0.03, "electron_barrier_eV": 0.04, "hole_barrier_eV": 0.04, "interface_dipole_eV": 0.42}, "definitions": {"electron_barrier_eV": "The substrate's conduction edge less the Fermi level.", "hole_barrier_eV": "The Fermi level less the substrate's valence edge.", "work_of_separation_J_per_m2": "The energy to part the interface into two relaxed slabs, with the film still strained.", "shortest_distance_across_A": "The shortest distance between an atom of the substrate and one of the film.", "interface_dipole_eV": "How far joining raises the film's levels against the substrate's, from where a common vacuum level puts them.", "standard_errors": "Rough allowances for tied endings, a field in a slab, charge in r²SCAN's bands or a semimetal's gap on the k-mesh. They aren't statistical, and leave out the method's own error."}, "search": ["the learned potential PET-MAD, with D3's dispersion, relaxed 32 placings of 3 pairs of endings, and has a work of separation of 1.04 J/m² for this one", "AlAs ends, before relaxing and in one cell of its face, in AlAs, AlAs at 2.0 Å", "LaSn₃ ends, before relaxing and in one cell of its face, in Sn, LaSn at 1.7 Å (the cut goes through a plane of Sn₂, and leaves it partly filled, with Sn)"], "other_endings": ["in the same DFT with LaSn₃ ending in LaSn, Sn₂ at 1.7 Å, which ranks 0.04 J/m² behind: electron barrier 1.00 eV, hole barrier 0.98 eV, dipole −1.43 eV and work of separation 0.92 J/m², with a bare work function of 3.34 eV for LaSn₃ and Sn–Al nearest across (its joined cell's furthest atom, of Sn, moved 1.03 Å)", "in the same DFT with LaSn₃ ending in Sn₂, LaSn at 1.7 Å, which ranks 0.18 J/m² behind: electron barrier 1.05 eV, hole barrier 0.93 eV, dipole −0.59 eV and work of separation 0.79 J/m², with a bare work function of 4.23 eV for LaSn₃ and Sn–As nearest across (its joined cell's furthest atom, of Sn, moved 1.08 Å)", "another pair of endings ties with the first, in this ranking or in the potential's alone, so its values could have come first"], "bonding": "shortest distance across 2.72 Å (Sn–As, the film's atom first); contacts within 1.17 times their covalent radii and 0.7 Å of both atoms' shortest: Sn–As 2.9 per nm² at 2.72–2.81 Å, Sn–Al 4.4 per nm² at 2.82–3.02 Å, La–As 2.9 per nm² at 3.09–3.17 Å, La–Al 1.5 per nm² at 3.56 Å", "structure": {"cell_A": [[4.007, 5.667, 0.0], [-8.015, 5.667, 0.0], [0.0, 0.0, 44.8]], "symbols": "Al As Al As Al As Al As Al As Al As Al As Al As Al As Al As Al As Al As Al As Al As Al As Al As Al As Al As Al As Al As Al As Al As Al As Al As Al As Al As Al As Sn La Sn Sn Sn La Sn Sn Sn La Sn Sn Sn La Sn Sn Sn La Sn Sn Sn La Sn Sn Sn La Sn Sn Sn La Sn Sn", "substrate_atoms": 54, "positions_from_the_learned_potential_A": [[-4.01, 5.24, 7.9], [-2.01, 9.75, 7.22], [-2.0, 8.52, 9.34], [-4.01, 7.09, 9.45], [-4.01, 5.65, 11.46], [-2.0, 9.89, 11.42], [-2.0, 8.5, 13.44], [-4.01, 7.08, 13.44], [-4.01, 5.67, 15.44], [-6.01, 4.25, 15.44], [-2.0, 8.5, 17.45], [-4.01, 7.08, 17.45], [-4.0, 5.67, 19.44], [-6.01, 4.26, 19.42], [-1.98, 8.52, 21.4], [-4.0, 7.1, 21.44], [-3.95, 5.81, 23.54], [-6.02, 4.37, 23.34], [-4.01, 10.91, 7.9], [2.0, 4.08, 7.22], [2.0, 2.85, 9.34], [-0.0, 1.43, 9.45], [-4.01, 11.32, 11.46], [2.0, 4.22, 11.42], [2.0, 2.83, 13.44], [0.0, 1.42, 13.44], [0.0, 0.0, 15.44], [2.0, 4.25, 15.44], [2.0, 2.83, 17.45], [0.0, 1.42, 17.45], [3.99, 5.65, 19.42], [1.99, 4.24, 19.46], [1.98, 2.82, 21.47], [-0.03, 1.39, 21.42], [3.82, 5.6, 23.41], [1.96, 4.02, 23.58], [-0.0, 5.24, 7.9], [-2.01, 4.08, 7.22], [-2.0, 2.85, 9.34], [-0.0, 7.09, 9.45], [0.0, 5.65, 11.46], [-2.0, 4.22, 11.42], [-2.0, 2.83, 13.44], [-0.0, 7.08, 13.44], [-0.0, 5.67, 15.44], [-2.0, 4.25, 15.44], [-2.0, 2.83, 17.45], [0.0, 7.08, 17.45], [0.02, 5.69, 19.47], [-2.0, 4.28, 19.43], [-2.0, 2.84, 21.39], [0.02, 7.09, 21.53], [0.12, 5.65, 23.56], [-1.96, 4.28, 23.4], [-3.1, 7.74, 37.58], [-0.01, 7.82, 36.08], [-2.04, 5.01, 36.53], [-5.07, 4.92, 34.44], [-3.17, 7.61, 34.63], [-2.04, 4.96, 32.85], [-0.05, 7.79, 32.89], [-3.05, 7.77, 31.27], [-5.06, 4.94, 31.27], [0.04, 7.88, 29.52], [-1.92, 4.99, 29.62], [-5.21, 4.96, 27.83], [-3.1, 7.74, 28.17], [-2.19, 4.96, 26.39], [0.17, 7.19, 25.94], [-2.64, 8.11, 25.1], [0.91, 4.9, 37.58], [-4.02, 10.65, 36.08], [-6.05, 7.85, 36.53], [-1.06, 2.09, 34.44], [0.84, 4.77, 34.63], [-6.04, 7.8, 32.85], [-4.06, 10.62, 32.89], [0.95, 4.94, 31.27], [-1.05, 2.1, 31.27], [-4.11, 10.61, 29.71], [-6.0, 7.66, 29.53], [-0.85, 2.22, 28.02], [0.98, 4.92, 27.92], [-5.94, 7.88, 26.2], [-3.89, 10.61, 26.41], [-1.14, 2.1, 24.96]], "relaxed_positions_A": [[-4.01, 5.24, 7.9], [-2.01, 9.75, 7.22], [-2.0, 8.52, 9.34], [-4.01, 7.09, 9.45], [-4.01, 5.65, 11.46], [-2.0, 9.89, 11.42], [-2.0, 8.5, 13.44], [-4.01, 7.08, 13.44], [-4.01, 5.67, 15.44], [-6.01, 4.25, 15.44], [-2.0, 8.5, 17.45], [-4.01, 7.08, 17.45], [-4.0, 5.68, 19.45], [-6.0, 4.26, 19.43], [-1.97, 8.54, 21.44], [-3.99, 7.12, 21.43], [-3.94, 5.82, 23.51], [-6.0, 4.37, 23.4], [-4.01, 10.91, 7.9], [2.0, 4.08, 7.22], [2.0, 2.85, 9.34], [-0.0, 1.43, 9.45], [-4.01, 11.32, 11.46], [2.0, 4.22, 11.42], [2.0, 2.83, 13.44], [0.0, 1.42, 13.44], [0.0, 0.0, 15.44], [2.0, 4.25, 15.44], [2.0, 2.83, 17.45], [0.0, 1.42, 17.45], [4.0, 5.65, 19.43], [1.99, 4.24, 19.46], [1.98, 2.83, 21.48], [-0.01, 1.38, 21.42], [3.86, 5.59, 23.44], [1.97, 4.01, 23.61], [-0.0, 5.24, 7.9], [-2.01, 4.08, 7.22], [-2.0, 2.85, 9.34], [-0.0, 7.09, 9.45], [0.0, 5.65, 11.46], [-2.0, 4.22, 11.42], [-2.0, 2.83, 13.44], [0.0, 7.08, 13.44], [0.0, 5.67, 15.44], [-2.0, 4.25, 15.44], [-2.0, 2.83, 17.45], [0.0, 7.08, 17.45], [0.02, 5.7, 19.49], [-1.99, 4.28, 19.43], [-1.98, 2.86, 21.41], [0.03, 7.1, 21.55], [0.16, 5.67, 23.59], [-1.94, 4.34, 23.4], [-3.11, 7.68, 37.66], [-0.02, 7.76, 36.16], [-2.05, 4.96, 36.61], [-5.08, 4.86, 34.52], [-3.17, 7.55, 34.71], [-2.04, 4.91, 32.92], [-0.06, 7.73, 32.97], [-3.06, 7.71, 31.34], [-5.07, 4.88, 31.34], [0.02, 7.85, 29.59], [-1.99, 5.03, 29.69], [-5.22, 4.9, 27.82], [-3.19, 7.63, 28.21], [-2.13, 4.9, 26.43], [0.13, 7.28, 26.0], [-2.74, 8.07, 25.14], [0.9, 4.84, 37.66], [-4.03, 10.59, 36.16], [-6.06, 7.79, 36.61], [-1.07, 2.03, 34.52], [0.83, 4.71, 34.71], [-6.05, 7.74, 32.92], [-4.07, 10.56, 32.97], [0.95, 4.88, 31.34], [-1.06, 2.05, 31.34], [-4.04, 10.53, 29.76], [-6.04, 7.64, 29.6], [-0.96, 2.02, 27.99], [0.97, 4.89, 28.02], [-6.02, 7.85, 26.2], [-4.0, 10.63, 26.46], [-1.18, 2.1, 24.91]], "largest_force_eV_per_A": 0.058}, "notes_on_the_results": {"warnings": ["The joined cell has rearranged, moving an atom of Sn in LaSn₃ by 3.0 Å, and another search could end elsewhere."]}, "run_times": ["structure search with the learned potential PET-MAD and D3 (86 atoms): 183 s on 16 vCPUs (AMD EPYC).", "r²SCAN+rVV10 potentials and edges of a bulk crystal in our DFT code (2 atoms): 4 s on 16 vCPUs (AMD EPYC).", "HSE06 band edges of a bulk crystal in our DFT code (2 atoms): 6 s on 16 vCPUs (AMD EPYC).", "r²SCAN+rVV10 relaxation of a slab in our DFT code, 7 runs (32 to 86 atoms): 19 to 244 s each on 16 vCPUs (AMD EPYC, Intel Xeon).", "r²SCAN+rVV10 single point of a slab in our DFT code, 7 runs (32 to 86 atoms): 59 to 475 s each on 16 vCPUs (AMD EPYC, Intel Xeon)."]}